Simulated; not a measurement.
{"material": "P2₁/c SrNb₂O₆(101) on P6₃mc CdS(10-10)", "family": "junctions of semiconductors and insulators", "design": {"substrate": "CdS", "film": "SrNb2O6", "fit": 1}, "method": "One abrupt interface between two stoichiometric slabs in vacuum, at 0 K, with the film strained to the substrate. Indices are on the axes of each space group's standard setting. Each crystal was relaxed beforehand in r²SCAN+rVV10 in VASP. The learned potential PET-MAD ranked its faces and endings, and with D3 chose the arrangement, and but for magnetic metals and some other magnets set the film's thinning and inner displacements and each slab's far face, which DFT holds as they are. r²SCAN+rVV10 in our DFT code (PAW, 480 eV, dipole correction) relaxed up to 6 Å on each side of the interface, and the same atoms of each slab alone, for up to three pairs of endings. The values are those of the pair with the highest work of separation less the cost of its two cuts, which is the potential's less what the bare slabs gain in DFT. Band edges are those of the unstrained bulk crystals in HSE06, plus any spin–orbit shift from r²SCAN in VASP, lined up by the atoms' potentials in each slab's middle, and followed to the interface along any field there.", "check_against_measurements": {"summary": "The valence offsets were compared with published measurements on 103 pairs, whatever face was measured, and the conduction offsets on 40, many of them derived from measured gaps. They were 0.91 and 0.93 eV off (root mean square). Half of the valence offsets were within 0.38 eV, but 19 missed by over 1 eV, and the worst by 3.9 eV. Sorted afterwards, those with a face that is said to be made neutral by a partly filled plane, or with a warning of a field, did no better than predicting no change, and those with a gap of over 6 eV were about 1.2 eV off. The work and the dipole are unchecked. About a fifth of the library was added after this comparison: most of its magnets, ordered alloys and semimetals, every crystal of over 24 atoms, and those with Pr, Nd or a noble gas.", "properties": {"valence offset": {"bar": "missed, with a mean error in a change of 0.92 eV, against a bar of 0.35 and 1.76 for predicting no change", "least_change_taken_as_resolved": "0.95 eV"}, "conduction offset": {"bar": "missed, with a mean error in a change of 0.70 eV, against a bar of 0.35 and 1.42 for predicting no change", "least_change_taken_as_resolved": "0.95 eV"}}}, "warnings": ["Only those faces of SrNb₂O₆ that have small cells were tried, so it may have one of lower energy.", "Nothing tests how far the two crystals would react in time, or whether this interface could be grown. Other faces, endings or oxygen contents can give very different values."], "caution": "Some of these results are doubtful; see the notes after them.", "substrate": {"formula": "CdS", "space_group": "P6_3mc", "lattice_lengths_A": [4.149, 4.149, 6.761], "face": "(10-10)", "cells_in_the_ending": 1, "outer_planes_before_relaxing": "CdS, CdS at 1.2 Å", "on_the_relaxed_bare_face": "each element's outermost atom lies at a depth of 0.0 Å for S and 0.8 Å for Cd", "hse06_gap_eV": 2.19, "r2scan_rvv10_gap_without_spin_orbit_coupling_eV": 1.59, "spin_orbit_coupling_included": true, "bare_ionisation_energy_eV": 6.74, "bare_electron_affinity_eV": 4.55}, "film": {"formula": "SrNb2O6", "space_group": "P2_1/c", "lattice_lengths_A": [7.688, 5.586, 11.003], "face": "(101)", "cells_in_the_ending": 1, "outer_planes_before_relaxing": "O, O₂ at 0.6 Å, Nb₂O₂ at 1.0 Å, SrO at 1.5 Å (the cut goes through a plane of O₂, and leaves it partly filled, with O)", "on_the_relaxed_bare_face": "each element's outermost atom lies at a depth of 0.0 Å for O, 1.2 Å for Sr and 1.4 Å for Nb", "note": "The lattice lengths are the unstrained crystal's, and the bare levels the strained film's.", "hse06_gap_eV": 4.51, "r2scan_rvv10_gap_without_spin_orbit_coupling_eV": 3.51, "spin_orbit_coupling_included": true, "bare_ionisation_energy_eV": 8.33, "bare_electron_affinity_eV": 3.82}, "fit": "2 cells of SrNb₂O₆(101) on 5 of CdS(10-10), with [010] along [2-423], in 140.3 Å² and 336 atoms; the film is strained by −2.6% and −4.2% in the plane and +3.3% along its normal", "values": {"valence_offset_eV": -1.97, "conduction_offset_eV": 0.35, "work_of_separation_J_per_m2": 0.56, "shortest_distance_across_A": 2.26, "interface_dipole_eV": -0.38, "alignment": "straddling (type I), with the lower conduction edge in CdS and the higher valence edge in CdS"}, "standard_errors": {}, "definitions": {"valence_offset_eV": "The film's valence edge less the substrate's.", "conduction_offset_eV": "The film's conduction edge less the substrate's.", "work_of_separation_J_per_m2": "The energy to part the interface into two relaxed slabs, with the film still strained.", "shortest_distance_across_A": "The shortest distance between an atom of the substrate and one of the film.", "interface_dipole_eV": "How far joining raises the film's levels against the substrate's, from where a common vacuum level puts them."}, "search": ["the learned potential PET-MAD, with D3's dispersion, relaxed 32 placings, and has a work of separation of 0.53 J/m² for this one", "CdS ends, before relaxing and in one cell of its face, in CdS, CdS at 1.2 Å", "SrNb₂O₆ ends, before relaxing and in one cell of its face, in O, O₂ at 0.6 Å, Nb₂O₂ at 1.0 Å, SrO at 1.5 Å (the cut goes through a plane of O₂, and leaves it partly filled, with O)"], "other_endings": [], "bonding": "shortest distance across 2.26 Å (O–Cd, the film's atom first); contacts within 1.17 times their covalent radii and 0.7 Å of both atoms' shortest: O–Cd 2.9 per nm² at 2.26–2.39 Å, Nb–S 1.4 per nm² at 2.65–2.89 Å, Sr–S 1.4 per nm² at 3.06–3.39 Å", "structure": {"cell_A": [[-8.298, 6.761, 0.0], [-4.149, -13.522, 0.0], [0.0, 0.0, 53.76]], "symbols": "Cd S Cd S Cd S Cd S Cd S Cd S Cd S Cd S Cd S Cd S Cd S Cd S Cd S Cd S Cd S Cd S Cd S Cd S Cd S Cd S Cd S Cd S Cd S Cd S Cd S Cd S Cd S Cd S Cd S Cd S Cd S Cd S Cd S Cd S Cd S Cd S Cd S Cd S Cd S Cd S Cd S Cd S Cd S Cd S Cd S Cd S Cd S Cd S Cd S Cd S Cd S Cd S Cd S Cd S Cd S Cd S Cd S Cd S Cd S Cd S O O O O Nb O Nb Sr O O Sr Nb O Nb O O O O O O O O Nb O Nb Sr O O Sr Nb O Nb O O O O O O O O Nb O Nb Sr O O Sr Nb O Nb O O O O O O O O Nb O Nb Sr O O Sr Nb O Nb O O O O O O O O Nb O Nb Sr O O Sr Nb O Nb O O O O O O O O Nb O Nb Sr O O Sr Nb O Nb O O O O O O O O Nb O Nb Sr O O Sr Nb O Nb O O O O O O O O Nb O Nb Sr O O Sr Nb O Nb O O O O O O O O Nb O Nb Sr O O Sr Nb O Nb O O O O O O O O Nb O Nb Sr O O Sr Nb O Nb O O O O O O O O Nb O Nb Sr O O Sr Nb O Nb O O O O O O O O Nb O Nb Sr O O Sr Nb O Nb O O O O", "substrate_atoms": 120, "positions_from_the_learned_potential_A": [[-6.22, -7.22, 7.48], [-6.22, -2.74, 6.73], [-8.3, -3.4, 7.97], [-8.3, -5.99, 8.12], [-4.15, -6.81, 10.54], [-4.15, -2.58, 10.44], [-6.22, -3.38, 11.66], [-6.22, -5.92, 11.66], [-6.22, -6.76, 14.06], [-6.22, -2.54, 14.06], [-8.3, -3.38, 15.26], [-8.3, -5.92, 15.26], [-4.15, -6.76, 17.65], [-4.15, -2.54, 17.65], [-6.22, -3.38, 18.85], [-6.22, -5.92, 18.85], [-6.22, -6.76, 21.25], [-6.22, -2.54, 21.25], [-8.32, -3.56, 22.27], [-8.31, -6.05, 22.56], [-4.14, -6.81, 24.67], [-4.04, -2.57, 24.93], [-6.23, -3.73, 25.4], [-6.05, -6.11, 26.0], [-6.22, -0.46, 7.48], [-6.22, 4.02, 6.73], [-8.3, 3.36, 7.97], [-8.3, 0.77, 8.12], [-4.15, -0.05, 10.54], [-8.3, -9.35, 10.44], [-6.22, 3.38, 11.66], [-6.22, 0.84, 11.66], [-6.22, 0.0, 14.06], [-6.22, 4.22, 14.06], [-8.3, 3.38, 15.26], [-8.3, 0.84, 15.26], [-4.15, 0.0, 17.65], [-8.3, -9.3, 17.65], [-6.22, 3.38, 18.85], [-6.22, 0.84, 18.85], [-6.22, 0.0, 21.25], [-6.22, 4.22, 21.25], [-8.3, 3.42, 22.49], [-8.32, 0.87, 22.4], [-4.39, -0.02, 24.67], [-8.23, -9.16, 24.8], [-5.99, 3.03, 25.57], [-6.37, 0.66, 25.98], [-10.37, -0.46, 7.48], [-2.07, -2.74, 6.73], [-4.15, -3.4, 7.97], [-4.15, -5.99, 8.12], [-8.3, -0.05, 10.54], [-8.3, 4.18, 10.44], [-2.07, -3.38, 11.66], [-2.07, -5.92, 11.66], [-2.07, -6.76, 14.06], [-2.07, -2.54, 14.06], [-4.15, -3.38, 15.26], [-4.15, -5.92, 15.26], [-8.3, 0.0, 17.65], [-8.3, 4.22, 17.65], [-2.07, -3.38, 18.85], [-2.07, -5.92, 18.85], [-2.07, -6.76, 21.25], [-2.07, -2.54, 21.25], [-4.13, -3.32, 22.47], [-4.14, -5.86, 22.36], [-8.36, -0.12, 24.76], [-8.17, 4.22, 24.9], [-1.92, -3.58, 25.93], [-2.11, -6.07, 26.05], [-2.07, -0.46, 7.48], [-6.22, -9.5, 6.73], [-4.15, 3.36, 7.97], [-4.15, 0.77, 8.12], [-8.3, 6.71, 10.54], [-4.15, -9.35, 10.44], [-6.22, -10.14, 11.66], [-2.07, 0.84, 11.66], [-2.07, 0.0, 14.06], [-6.22, -9.3, 14.06], [-8.3, -10.14, 15.26], [-4.15, 0.84, 15.26], [-4.15, -13.52, 17.65], [-4.15, -9.3, 17.65], [-6.22, -10.14, 18.85], [-2.07, 0.84, 18.85], [-2.07, 0.0, 21.25], [-6.22, -9.3, 21.25], [-8.3, -10.07, 22.43], [-4.16, 0.89, 22.34], [-0.13, 0.04, 25.11], [-4.12, -9.34, 24.73], [-6.18, -10.27, 25.72], [-2.41, 0.84, 25.95], [-10.37, -7.22, 7.48], [-10.37, -2.74, 6.73], [-4.15, -10.16, 7.97], [-4.15, -12.75, 8.12], [-8.3, -6.81, 10.54], [-8.3, -2.58, 10.44], [-10.37, -3.38, 11.66], [-10.37, -5.92, 11.66], [-10.37, -6.76, 14.06], [-10.37, -2.54, 14.06], [-4.15, -10.14, 15.26], [-4.15, -12.68, 15.26], [-8.3, -6.76, 17.65], [-8.3, -2.54, 17.65], [-10.37, -3.38, 18.85], [-10.37, -5.92, 18.85], [-10.37, -6.76, 21.25], [-10.37, -2.54, 21.25], [-4.14, -10.27, 22.36], [-4.16, -12.79, 22.56], [-8.37, -6.62, 25.2], [-8.33, -2.65, 24.58], [-10.37, -3.31, 25.95], [-10.48, -5.82, 26.38], [-2.88, -8.02, 47.03], [-3.94, 1.53, 46.73], [-11.69, -5.64, 46.22], [-5.69, -2.13, 46.16], [-3.09, -9.05, 45.64], [-2.97, -1.62, 46.09], [-1.15, -1.86, 45.58], [-5.77, -11.94, 45.77], [-4.87, -9.69, 45.62], [-10.0, -3.59, 45.42], [-7.85, -2.37, 45.19], [-4.51, -1.86, 44.88], [-5.15, 0.02, 44.52], [-6.5, -8.77, 44.8], [-0.98, -0.42, 44.46], [-2.8, -7.89, 44.24], [-4.13, -3.58, 44.16], [-6.63, -10.61, 43.86], [-3.77, -11.78, 43.6], [-6.07, -2.14, 43.41], [-3.38, -1.16, 43.01], [-5.26, -8.35, 42.94], [-8.15, 6.57, 42.66], [-4.9, -5.65, 42.74], [-5.7, -3.83, 42.62], [-2.34, -3.37, 42.3], [-4.32, 1.39, 42.19], [-1.5, 0.65, 41.99], [-4.84, -10.54, 41.81], [-4.97, -7.15, 41.58], [-7.16, -4.13, 41.47], [-3.17, -0.13, 41.5], [-4.57, -3.31, 41.25], [-7.2, -9.83, 41.16], [-10.88, -3.68, 40.82], [-4.95, -0.66, 40.51], [-2.59, -1.6, 40.43], [-4.96, -8.73, 40.11], [-4.48, -5.95, 39.79], [-2.97, 1.05, 39.7], [-4.38, -2.16, 39.45], [-4.53, -11.64, 39.45], [-10.87, -5.27, 39.39], [-2.73, -8.61, 39.1], [-6.05, -2.87, 38.91], [-3.22, -3.65, 38.78], [-5.23, 1.02, 38.59], [-5.99, -11.98, 38.32], [-6.76, -10.14, 38.25], [-7.74, -2.03, 38.24], [-10.6, -4.06, 38.01], [-4.04, -1.17, 37.91], [-1.41, -0.16, 37.58], [-3.78, -7.29, 37.27], [-5.18, -5.16, 37.18], [-3.4, 1.23, 36.87], [-4.92, -11.27, 36.54], [-6.65, -1.62, 36.45], [-9.51, -3.65, 36.21], [-2.2, -2.31, 36.2], [-2.96, -0.47, 36.14], [-12.02, -6.71, 35.85], [-5.74, -8.8, 35.67], [-11.21, -2.82, 35.54], [-6.22, -3.84, 35.35], [-6.38, -0.42, 35.06], [-4.43, -0.81, 35.0], [-4.58, -10.29, 35.0], [-1.84, 0.02, 34.76], [-4.47, -6.5, 34.66], [-4.0, -3.72, 34.33], [-6.37, -10.85, 34.02], [-4.01, -11.79, 33.93], [-6.38, -2.01, 33.62], [-1.74, -2.66, 33.23], [-4.34, -9.17, 33.15], [-1.62, 1.21, 32.93], [-5.94, -4.93, 32.94], [-3.99, -5.33, 32.88], [-4.08, -1.95, 32.65], [-3.29, 0.42, 32.49], [-0.51, -0.3, 32.24], [-6.61, -9.1, 32.19], [-3.24, -8.62, 31.77], [-4.01, -6.81, 31.71], [-4.93, 1.23, 31.86], [-3.69, -4.17, 31.47], [-5.57, -11.3, 31.39], [-11.22, -3.57, 30.96], [-5.29, -0.67, 31.1], [-2.42, -1.93, 30.56], [-4.86, -8.82, 30.32], [-6.31, -4.48, 30.12], [-3.81, 1.22, 29.85], [-2.53, -3.91, 29.64], [-12.09, -5.61, 29.61], [-4.47, -10.49, 29.5], [-9.4, -3.55, 29.19], [-7.55, -2.11, 29.71], [-4.16, -3.16, 28.74], [-3.16, -0.84, 28.4], [-3.69, 2.76, 28.88], [-6.03, -10.58, 28.27], [-6.08, -3.06, 28.88], [-3.38, -10.03, 28.18], [-5.67, -1.03, 28.55], [-0.63, -0.86, 27.55], [-7.03, -3.64, 27.5], [-7.03, -4.64, 47.03], [-8.09, 4.91, 46.73], [-7.54, -9.02, 46.22], [-9.84, 1.25, 46.16], [-7.24, -5.67, 45.64], [-7.12, 1.76, 46.09], [-5.3, 1.52, 45.58], [-9.92, -8.56, 45.77], [-9.02, -6.31, 45.62], [-5.85, -6.97, 45.42], [-3.7, -5.75, 45.19], [-8.66, 1.52, 44.88], [-9.3, 3.4, 44.52], [-10.65, -5.39, 44.8], [-5.13, 2.96, 44.46], [-6.94, -4.51, 44.24], [-8.28, -0.2, 44.16], [-10.78, -7.23, 43.86], [-7.92, -8.4, 43.6], [-1.92, -5.52, 43.41], [-7.53, 2.22, 43.01], [-9.41, -4.97, 42.94], [-4.0, 3.19, 42.66], [-9.05, -2.27, 42.74], [-9.85, -0.45, 42.62], [-6.49, 0.01, 42.3], [-8.47, 4.77, 42.19], [-5.65, 4.03, 41.99], [-8.99, -7.16, 41.81], [-9.12, -3.77, 41.58], [-3.01, -7.51, 41.47], [-7.32, 3.25, 41.5], [-8.72, 0.07, 41.25], [-11.35, -6.45, 41.16], [-6.73, -7.06, 40.82], [-9.1, 2.72, 40.51], [-6.74, 1.78, 40.43], [-9.11, -5.35, 40.11], [-8.63, -2.57, 39.79], [-7.12, 4.43, 39.7], [-8.53, 1.22, 39.45], [-8.68, -8.26, 39.45], [-6.73, -8.65, 39.39], [-6.88, -5.23, 39.1], [-10.2, 0.51, 38.91], [-7.37, -0.27, 38.78], [-1.09, -2.36, 38.59], [-10.14, -8.6, 38.32], [-10.91, -6.76, 38.25], [-3.59, -5.41, 38.24], [-6.46, -7.44, 38.01], [-8.19, 2.21, 37.91], [-5.56, 3.22, 37.58], [-7.93, -3.91, 37.27], [-9.32, -1.78, 37.18], [-7.55, 4.61, 36.87], [-9.07, -7.89, 36.54], [-2.5, -5.0, 36.45], [-5.36, -7.03, 36.21], [-6.35, 1.07, 36.2], [-7.11, 2.91, 36.14], [-7.87, -10.09, 35.85], [-9.89, -5.42, 35.67], [-7.06, -6.2, 35.54], [-10.37, -0.46, 35.35], [-2.23, -3.8, 35.06], [-8.58, 2.57, 35.0], [-8.73, -6.91, 35.0], [-5.99, 3.4, 34.76], [-8.62, -3.12, 34.66], [-8.14, -0.34, 34.33], [-10.52, -7.47, 34.02], [-8.16, -8.4, 33.93], [-2.23, -5.39, 33.62], [-5.92, 0.83, 33.35], [-8.53, -5.78, 33.17], [-5.81, 4.55, 32.98], [-10.12, -1.55, 32.95], [-8.16, -1.95, 32.93], [-8.28, 1.56, 32.69], [-7.47, 3.86, 32.4], [-4.63, 3.03, 32.31], [-10.79, -5.76, 32.08], [-7.4, -5.25, 31.79], [-8.29, -3.46, 31.82], [-0.87, -2.09, 31.68], [-7.92, -0.6, 31.63], [-9.64, -7.97, 31.48], [-6.97, -6.96, 31.07], [-9.26, 2.73, 30.74], [-6.45, 1.54, 30.6], [-8.99, -5.66, 30.27], [-10.36, -1.23, 29.99], [-8.03, 5.11, 30.0], [-6.76, -0.36, 29.96], [-7.94, -9.36, 30.05], [-8.53, -7.43, 29.67], [-5.22, -6.6, 29.26], [-2.93, -5.68, 29.03], [-8.22, 0.54, 28.83], [-7.46, 2.96, 28.85], [-11.76, -7.18, 28.66], [-10.02, -7.98, 28.55], [-9.86, -0.31, 28.47], [-7.35, -7.26, 28.37], [-1.56, -3.4, 28.16], [-5.12, 2.9, 27.78], [-9.54, -1.77, 27.45]], "relaxed_positions_A": [[-6.22, -7.22, 7.48], [-6.22, -2.74, 6.73], [-8.3, -3.4, 7.97], [-8.3, -5.99, 8.12], [-4.15, -6.81, 10.54], [-4.15, -2.58, 10.44], [-6.22, -3.38, 11.66], [-6.22, -5.92, 11.66], [-6.22, -6.76, 14.06], [-6.22, -2.54, 14.06], [-8.3, -3.38, 15.26], [-8.3, -5.92, 15.26], [-4.15, -6.76, 17.65], [-4.15, -2.54, 17.65], [-6.22, -3.38, 18.85], [-6.22, -5.92, 18.85], [-6.22, -6.76, 21.25], [-6.22, -2.54, 21.25], [-8.32, -3.56, 22.26], [-8.31, -6.05, 22.57], [-4.15, -6.81, 24.67], [-4.04, -2.56, 24.93], [-6.24, -3.72, 25.39], [-6.05, -6.1, 26.03], [-6.22, -0.46, 7.48], [-6.22, 4.02, 6.73], [-8.3, 3.36, 7.97], [-8.3, 0.77, 8.12], [-4.15, -0.05, 10.54], [-8.3, -9.35, 10.44], [-6.22, 3.38, 11.66], [-6.22, 0.84, 11.66], [-6.22, 0.0, 14.06], [-6.22, 4.22, 14.06], [-8.3, 3.38, 15.26], [-8.3, 0.84, 15.26], [-4.15, 0.0, 17.65], [-8.3, -9.3, 17.65], [-6.22, 3.38, 18.85], [-6.22, 0.84, 18.85], [-6.22, 0.0, 21.25], [-6.22, 4.22, 21.25], [-8.3, 3.42, 22.47], [-8.32, 0.87, 22.41], [-4.39, -0.01, 24.69], [-8.24, -9.16, 24.79], [-6.0, 3.01, 25.56], [-6.39, 0.65, 26.02], [-10.37, -0.46, 7.48], [-2.07, -2.74, 6.73], [-4.15, -3.4, 7.97], [-4.15, -5.99, 8.12], [-8.3, -0.05, 10.54], [-8.3, 4.18, 10.44], [-2.07, -3.38, 11.66], [-2.07, -5.92, 11.66], [-2.07, -6.76, 14.06], [-2.07, -2.54, 14.06], [-4.15, -3.38, 15.26], [-4.15, -5.92, 15.26], [-8.3, 0.0, 17.65], [-8.3, 4.22, 17.65], [-2.07, -3.38, 18.85], [-2.07, -5.92, 18.85], [-2.07, -6.76, 21.25], [-2.07, -2.54, 21.25], [-4.13, -3.32, 22.46], [-4.14, -5.86, 22.36], [-8.36, -0.14, 24.75], [-8.18, 4.21, 24.9], [-1.93, -3.58, 25.94], [-2.11, -6.08, 26.08], [-2.07, -0.46, 7.48], [-6.22, -9.5, 6.73], [-4.15, 3.36, 7.97], [-4.15, 0.77, 8.12], [-8.3, 6.71, 10.54], [-4.15, -9.35, 10.44], [-6.22, -10.14, 11.66], [-2.07, 0.84, 11.66], [-2.07, 0.0, 14.06], [-6.22, -9.3, 14.06], [-8.3, -10.14, 15.26], [-4.15, 0.84, 15.26], [-4.15, -13.52, 17.65], [-4.15, -9.3, 17.65], [-6.22, -10.14, 18.85], [-2.07, 0.84, 18.85], [-2.07, 0.0, 21.25], [-6.22, -9.3, 21.25], [-8.3, -10.08, 22.42], [-4.16, 0.89, 22.36], [-0.14, 0.03, 25.11], [-4.12, -9.34, 24.73], [-6.18, -10.25, 25.72], [-2.42, 0.86, 25.99], [-10.37, -7.22, 7.48], [-10.37, -2.74, 6.73], [-4.15, -10.16, 7.97], [-4.15, -12.75, 8.12], [-8.3, -6.81, 10.54], [-8.3, -2.58, 10.44], [-10.37, -3.38, 11.66], [-10.37, -5.92, 11.66], [-10.37, -6.76, 14.06], [-10.37, -2.54, 14.06], [-4.15, -10.14, 15.26], [-4.15, -12.68, 15.26], [-8.3, -6.76, 17.65], [-8.3, -2.54, 17.65], [-10.37, -3.38, 18.85], [-10.37, -5.92, 18.85], [-10.37, -6.76, 21.25], [-10.37, -2.54, 21.25], [-4.14, -10.27, 22.35], [-4.16, -12.79, 22.57], [-8.37, -6.62, 25.19], [-8.35, -2.66, 24.59], [-10.39, -3.31, 25.97], [-10.49, -5.82, 26.42], [-2.87, -8.01, 47.03], [-3.93, 1.53, 46.74], [-11.68, -5.64, 46.22], [-5.67, -2.12, 46.16], [-3.08, -9.04, 45.65], [-2.96, -1.62, 46.09], [-1.14, -1.86, 45.58], [-5.76, -11.94, 45.78], [-4.86, -9.68, 45.62], [-9.98, -3.59, 45.42], [-7.84, -2.36, 45.19], [-4.5, -1.86, 44.88], [-5.14, 0.03, 44.52], [-6.49, -8.77, 44.81], [-0.97, -0.42, 44.47], [-2.78, -7.89, 44.25], [-4.11, -3.58, 44.16], [-6.62, -10.61, 43.86], [-3.76, -11.78, 43.6], [-6.05, -2.14, 43.41], [-3.37, -1.16, 43.01], [-5.25, -8.35, 42.94], [-8.13, 6.58, 42.66], [-4.89, -5.64, 42.74], [-5.69, -3.83, 42.62], [-2.32, -3.37, 42.3], [-4.31, 1.4, 42.19], [-1.49, 0.65, 41.99], [-4.83, -10.54, 41.81], [-4.96, -7.15, 41.59], [-7.14, -4.13, 41.48], [-3.15, -0.13, 41.51], [-4.56, -3.31, 41.25], [-7.19, -9.83, 41.16], [-10.86, -3.67, 40.83], [-4.94, -0.66, 40.52], [-2.58, -1.6, 40.43], [-4.95, -8.72, 40.12], [-4.47, -5.95, 39.79], [-2.96, 1.05, 39.7], [-4.37, -2.15, 39.45], [-4.51, -11.64, 39.45], [-10.86, -5.26, 39.39], [-2.72, -8.6, 39.11], [-6.03, -2.86, 38.91], [-3.2, -3.64, 38.79], [-5.22, 1.02, 38.6], [-5.98, -11.97, 38.32], [-6.75, -10.14, 38.25], [-7.73, -2.03, 38.25], [-10.59, -4.06, 38.01], [-4.02, -1.17, 37.91], [-1.4, -0.16, 37.58], [-3.77, -7.28, 37.27], [-5.16, -5.16, 37.18], [-3.39, 1.24, 36.87], [-4.91, -11.27, 36.54], [-6.64, -1.62, 36.45], [-9.5, -3.65, 36.21], [-2.18, -2.3, 36.21], [-2.95, -0.47, 36.14], [-12.01, -6.71, 35.86], [-5.73, -8.8, 35.67], [-11.2, -2.81, 35.54], [-6.21, -3.84, 35.35], [-6.37, -0.41, 35.07], [-4.42, -0.8, 35.01], [-4.56, -10.29, 35.0], [-1.82, 0.03, 34.76], [-4.46, -6.49, 34.67], [-3.98, -3.72, 34.34], [-6.36, -10.84, 34.03], [-3.99, -11.78, 33.94], [-6.37, -2.01, 33.62], [-1.72, -2.64, 33.26], [-4.33, -9.16, 33.17], [-1.61, 1.21, 32.93], [-5.94, -4.92, 32.94], [-3.98, -5.33, 32.88], [-4.07, -1.94, 32.66], [-3.29, 0.42, 32.49], [-0.5, -0.3, 32.25], [-6.6, -9.11, 32.19], [-3.23, -8.64, 31.77], [-4.01, -6.81, 31.73], [-4.94, 1.24, 31.85], [-3.69, -4.16, 31.47], [-5.56, -11.3, 31.39], [-11.2, -3.58, 30.97], [-5.29, -0.66, 31.11], [-2.43, -1.92, 30.59], [-4.84, -8.83, 30.34], [-6.32, -4.48, 30.13], [-3.81, 1.24, 29.86], [-2.54, -3.91, 29.65], [-12.09, -5.6, 29.59], [-4.47, -10.49, 29.49], [-9.39, -3.56, 29.2], [-7.55, -2.11, 29.73], [-4.16, -3.17, 28.77], [-3.14, -0.84, 28.44], [-3.7, 2.77, 28.86], [-6.03, -10.56, 28.27], [-6.08, -3.06, 28.88], [-3.37, -10.0, 28.19], [-5.66, -1.03, 28.56], [-0.61, -0.87, 27.54], [-7.03, -3.62, 27.5], [-7.02, -4.63, 47.03], [-8.08, 4.91, 46.74], [-7.53, -9.02, 46.22], [-9.82, 1.26, 46.16], [-7.23, -5.66, 45.65], [-7.11, 1.76, 46.09], [-5.29, 1.52, 45.58], [-9.91, -8.56, 45.78], [-9.01, -6.3, 45.62], [-5.83, -6.97, 45.42], [-3.69, -5.74, 45.19], [-8.65, 1.52, 44.88], [-9.28, 3.41, 44.52], [-10.64, -5.39, 44.81], [-5.12, 2.97, 44.47], [-6.93, -4.51, 44.25], [-8.26, -0.2, 44.16], [-10.77, -7.23, 43.86], [-7.91, -8.4, 43.6], [-1.9, -5.52, 43.41], [-7.52, 2.22, 43.01], [-9.4, -4.97, 42.94], [-3.98, 3.2, 42.66], [-9.04, -2.26, 42.74], [-9.83, -0.45, 42.62], [-6.47, 0.01, 42.3], [-8.46, 4.78, 42.19], [-5.64, 4.03, 41.99], [-8.97, -7.16, 41.81], [-9.11, -3.77, 41.59], [-2.99, -7.51, 41.48], [-7.3, 3.25, 41.51], [-8.7, 0.07, 41.25], [-11.34, -6.45, 41.16], [-6.71, -7.05, 40.83], [-9.09, 2.72, 40.52], [-6.72, 1.78, 40.43], [-9.1, -5.34, 40.12], [-8.62, -2.56, 39.79], [-7.11, 4.43, 39.7], [-8.52, 1.23, 39.45], [-8.66, -8.26, 39.45], [-6.71, -8.64, 39.39], [-6.87, -5.22, 39.11], [-10.18, 0.52, 38.91], [-7.35, -0.26, 38.79], [-1.07, -2.36, 38.6], [-10.13, -8.59, 38.32], [-10.9, -6.76, 38.25], [-3.58, -5.41, 38.25], [-6.44, -7.44, 38.01], [-8.17, 2.21, 37.91], [-5.55, 3.22, 37.58], [-7.92, -3.9, 37.27], [-9.31, -1.78, 37.18], [-7.54, 4.62, 36.87], [-9.06, -7.89, 36.54], [-2.49, -5.0, 36.45], [-5.35, -7.03, 36.21], [-6.33, 1.08, 36.21], [-7.1, 2.91, 36.14], [-7.86, -10.09, 35.86], [-9.87, -5.42, 35.67], [-7.05, -6.2, 35.54], [-10.36, -0.46, 35.35], [-2.22, -3.8, 35.07], [-8.57, 2.58, 35.01], [-8.71, -6.91, 35.0], [-5.97, 3.41, 34.76], [-8.61, -3.11, 34.67], [-8.13, -0.34, 34.34], [-10.51, -7.46, 34.03], [-8.14, -8.4, 33.94], [-2.22, -5.39, 33.62], [-5.91, 0.84, 33.36], [-8.53, -5.77, 33.18], [-5.8, 4.55, 32.98], [-10.1, -1.54, 32.95], [-8.15, -1.95, 32.92], [-8.28, 1.56, 32.68], [-7.46, 3.85, 32.4], [-4.61, 3.03, 32.32], [-10.78, -5.76, 32.08], [-7.4, -5.26, 31.79], [-8.28, -3.45, 31.82], [-0.86, -2.08, 31.68], [-7.91, -0.6, 31.63], [-9.63, -7.97, 31.48], [-6.96, -6.97, 31.09], [-9.26, 2.75, 30.75], [-6.46, 1.55, 30.61], [-8.97, -5.67, 30.28], [-10.37, -1.22, 30.01], [-8.02, 5.13, 30.01], [-6.76, -0.36, 29.95], [-7.94, -9.36, 30.05], [-8.53, -7.44, 29.67], [-5.2, -6.61, 29.27], [-2.91, -5.68, 29.05], [-8.22, 0.55, 28.85], [-7.46, 2.97, 28.85], [-11.75, -7.17, 28.64], [-10.01, -7.99, 28.56], [-9.84, -0.32, 28.47], [-7.32, -7.28, 28.39], [-1.56, -3.38, 28.18], [-5.14, 2.92, 27.79], [-9.52, -1.78, 27.46]], "largest_force_eV_per_A": 0.053}, "notes_on_the_results": {"warnings": ["In the slab of SrNb₂O₆, the elements' potentials have shifted from the bulk's by amounts that differ by 0.51 eV, and their mean places its edges.", "SrNb₂O₆'s bare levels, and so the dipole, are those of its partly filled plane, and may be far from a real surface's. So may the line-up, where the crystals hardly bond.", "The joined cell has rearranged, moving an atom of O in SrNb₂O₆ by 2.2 Å, and another search could end elsewhere.", "Alone, the slab of SrNb₂O₆ has rearranged, moving an atom of O by 1.8 Å, much as in the joined cell. Its bare levels are that slab's, and the work is measured against it."]}, "run_times": ["structure search with the learned potential PET-MAD and D3 (336 atoms): 1,154 s on 16 vCPUs (AMD EPYC).", "r²SCAN+rVV10 potentials and edges of a bulk crystal in our DFT code, 2 runs (4 to 36 atoms): 5 to 17 s each on 16 vCPUs (AMD EPYC, Intel Xeon).", "HSE06 band edges of a bulk crystal in our DFT code (4 atoms): 23 s on 16 vCPUs (Intel Xeon).", "HSE06 band edges of a bulk crystal in our DFT code (36 atoms): 12 s on 60 vCPUs (AMD EPYC).", "r²SCAN+rVV10 relaxation of a slab in our DFT code, 3 runs (120 to 336 atoms): 137 to 3,742 s each on 16 vCPUs (Intel Xeon).", "r²SCAN+rVV10 single point of a slab in our DFT code, 3 runs (120 to 336 atoms): 102 to 535 s each on 16 vCPUs (Intel Xeon)."]}